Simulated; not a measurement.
{"formula": "Na4Ra3Sb4", "space_group": "Immm", "property": "effective masses", "method": {"name": "r²SCAN+rVV10 without spin–orbit coupling or phonons, as the bare bands' conductivity masses, averaged over each edge's carriers at 300 K", "program": "The DFT code and BoltzTraP2 26.3.1", "known_error": "Our tests don't cover masses that fail their checks, or that are from a gap under 0.1 eV."}, "notes": ["The remaining notes are on the crystal's structure and ground state.", "Nearly all the compounds of Ra from which the hull is built are copies of like elements' compounds, so a missing competing phase is likelier than usual."], "caution": "Some of these results are doubtful; see the notes after them.", "structure": {"cell": {"a": 5.29, "b": 8.16, "c": 17.421}, "sites": [["Na", "8l", 0, 0.3022, 0.3246], ["Ra", "2a", 0, 0, 0], ["Ra", "4j", 0.5, 0, 0.3706], ["Sb", "4h", 0, 0.1764, 0.5], ["Sb", "4i", 0, 0, 0.2106]], "relaxed_in": "r²SCAN+rVV10", "starting_structure": "a guess, made by putting other elements into another crystal's structure, with its cell estimated from like compounds, by learned potentials and a fit to DFT's volumes"}, "values": {"electron_mass_mₑ": null, "hole_mass_mₑ": null}, "ground_state": {"method": "r²SCAN+rVV10", "program": "dft", "energy_above_hull_meV_per_atom": 0, "magnetic_order": "none"}, "notes_on_the_results": {"notes": ["Carrier masses, by BoltzTraP2 on the DFT code's bands in r²SCAN+rVV10 without spin–orbit coupling, whose gap is 0.06 eV. They are averaged over the carriers in all of a band edge's valleys at 300 K, with one relaxation time. Below, k is in the reciprocal axes of the conventional cell. The figures in these notes are only a guide, and aren't given as values.", "Electrons, whose edge lies at a point near k = (0, 0.49, 0.03): 0.18 mₑ along b, 0.65 along a and 13.0 along c, with a harmonic mean of 0.41. Their density-of-states mass, with all bands and valleys, is 1.08 mₑ. At the edge's own wavevector, the next band lies 1.36 eV higher. Among the states within 0.1 eV of the edge, that vertical distance falls to about 1.22 eV.", "Holes, whose edge lies at the zone-boundary point k = (0, 0, 1): 0.22 mₑ along b, 0.60 along a and 3.15 along c, with a harmonic mean of 0.46. Their density-of-states mass, with all bands and valleys, is 0.69 mₑ. At the edge's own wavevector, the next band lies 0.44 eV lower. Among the states within 0.1 eV of the edge, that vertical distance falls to about 0.16 eV.", "With a gap under 0.1 eV the masses are unsure, since a slight error in the levels could close it, or change a light mass greatly.", "The remaining notes are on the crystal's structure and ground state.", "In r²SCAN+rVV10, a gap as narrow as this crystal's is often half the real one, or less."]}, "run_times": {"this_property": ["r²SCAN+rVV10 single point with band energies, 6 runs (11 atoms, 60 k-points): from 19 s (bands at 30 k-points) to 72 s (bands at 254 k-points) on 16 vCPUs (Intel Xeon), summing to 4.9 min.", "r²SCAN+rVV10 single point with band energies (11 atoms, 60 k-points, bands at 1 k-point): 47 s on 4 vCPUs (Intel Xeon).", "BoltzTraP2, band interpolation and Boltzmann transport (11 atoms, 4 bands, 610 irreducible k-points): 13 s on 4 vCPUs (AMD EPYC).", "Together these used 82 vCPU-minutes."]}}